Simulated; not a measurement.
{"reaction": "SiBr3OH + H2O → SiBr2(OH)2 + HBr", "what": "Protolysis in the gas: the OH of H2O takes the place of Br on Si, and that leaves with its H.", "about": "One reaction of two uncharged molecules in the gas. The first is a precursor for atomic layer or chemical vapour deposition, a fragment of one or the product of its earlier exchanges, and the other a co-reactant, etchant, by-product or radical that it may meet. Such reactions run where doses overlap, and are only analogues of those on a surface. The reaction was listed by rule, so the same pair may react faster in another way, and its molecules may never have been made. Each is taken as a monomer, though some, such as BH3 and many of Al's, dimerise. Formulas show which atoms are joined, and no multiple bonds.", "method": {"program": "PySCF 2.15.1, in Gaussian basis sets with density fitting. Elements beyond Kr have scalar-relativistic core potentials, and lighter ones no relativity.", "search": "The learned potential OrbMol-v2 searched each molecule's shapes, conformers and spins. It sought the path from random guesses with the bonds half made, and by drawing the free molecules together, and followed each saddle down on both sides. Isomers of one complex are taken to interconvert freely.", "structures": "The lowest few forms of each molecule and the lowest path's saddles were relaxed in ωB97X-D3(BJ), in def2-TZVP with def2-SVP on C and H. So were that path's intermediates, and the reactants' complex and the deepest one where the potential binds them by over 34 kJ/mol, in one whole spin. That functional also gave the harmonic vibrations (by finite differences), the dipoles, the Mayer bond orders and the Hirshfeld charges, whose free atoms are spherical, spin-restricted Hartree–Fock ones.", "energies": "Single points on those structures in def2-TZVPD, with no counterpoise correction. ωB97M-V is the main method, and each molecule has the spin that is lowest in it. Open shells are unrestricted, and so is a singlet saddle, pair's complex or molecule with a partly filled d shell, where ωB97X-D3(BJ) finds that lower. Those states were tested for stability only in that functional, from which the others start. The d⁰ molecules of Cr, Ru and Os were tested too, unless a doubt says otherwise, but are taken as open shells only where all four functionals prefer that by 8 kJ/mol or more, since exact exchange favours it. Other singlet molecules are restricted and untested. r²SCAN has no exact exchange, and usually puts barriers too low. Spin–orbit coupling is left out, but for the levels of free O, OH and halogen atoms, which are from separate first-order PBE0 runs in our DFT code.", "CCSD(T)": "On restricted Hartree–Fock orbitals with a frozen core, in def2-TZVPP, plus MP2's change on going to def2-QZVPP. It isn't extrapolated to a complete basis. Transition metals' outer s and p shells, and the d shells of Ga to Br and In to I, are correlated in these valence bases with no counterpoise correction, which overbinds their saddles and complexes (by up to 26 kJ/mol, or 39%, in a few tests in MP2).", "thermal_terms": "Ideal gases at 1 bar, of rigid rotors with unscaled harmonic vibrations, each in one conformer. The entropy of modes under about 100 cm⁻¹ is damped by Grimme's formula. All the methods share these terms.", "rates": "Transition-state theory from the free reactants over each saddle, with Eckart's tunnelling. That is in series with their meeting, as hard spheres 5 Å across, and with the products' parting, by detailed balance with such a meeting (or for a single product, with its falling apart at kT/h). They're forward rates, in the limit of high pressure, with any complex in a steady state. An error of 10 kJ/mol changes one eightfold at 300 °C. The shared entropies' error can be tenfold too, and isn't in the spread."}, "known_errors": ["Against measurements on small molecules, ωB97M-V missed three of our five marks. Its reaction enthalpies are off by 7 kJ/mol on average (8%) in 27 cases with no transition metal, which passed, and by 20 (24%) in 14 with one, which missed. Its 16 rates of abstraction are off threefold on average, which passed. Its 12 other rates are off twentyfold, and their changes between like cases by 106%, which missed. The worst are its only two of transition metals: Ti(NMe2)4 with NH3 is ten million times too slow, for no known reason, and Fe(CO)4 with H2, which changes spin, 20,000 times too fast. Its 20 activation energies are off by 7 kJ/mol (42%), which missed. In that order CCSD(T), which lacks that Ti case, is off by 6%, 16%, elevenfold, eightfold and 21%. Four more cases have no calculated rate. Nearly all the rates are of silanes and germanes, and none is of Mo, W, Ru, Rh or Ir, nor of an exchange between centres, a silylation, an addition to an oxo or a transfer of O.", "In 47 random cases with a rate, most of them small, a separate search from other random starts gave one over ten times higher in 1 (2%), by 300,000 times, and over ten times lower in 2.", "DFT refines only the potential's lowest saddle for a stage, unless that fails. "], "molecules": {"SiBr3OH": {"spin": "singlet", "reacting_bonds": ["Si–Br 2.17 Å, order 1.25"], "charges_e": ["Si +0.34"], "dipole_D": 1.52, "symmetry_number": 1}, "H2O": {"spin": "singlet", "reacting_bonds": ["H–O 0.96 Å, order 1.00"], "dipole_D": 2.05, "symmetry_number": 2}, "SiBr2(OH)2": {"spin": "singlet", "reacting_bonds": ["Si–O 1.62 Å, order 1.33"], "charges_e": ["Si +0.43"], "dipole_D": 0.47, "symmetry_number": 2}, "HBr": {"spin": "singlet", "reacting_bonds": ["H–Br 1.42 Å, order 0.99"], "dipole_D": 0.95, "symmetry_number": 1}}, "reaction_enthalpy_at_298_K_kJ_mol": {"ωB97M-V": -29.4, "PW6B95-D3(BJ)": -26.0, "PBE0-D3(BJ)": -21.9, "r²SCAN-D4": -31.0, "CCSD(T)": -29.3, "range": "9.1 kJ/mol, 33% of their mean size", "signs": "agree"}, "of_which_zero_point_kJ_mol": -5.7, "reaction_entropy_at_298_K_J_mol_K": -1.0, "ωB97M-V_reaction_free_energy_at_1_bar_kJ_mol": {"100 °C": -29.1, "200 °C": -29.2, "300 °C": -29.4, "400 °C": -29.7}, "paths": [{"whole_spin": "singlet", "tries": 264, "path": "The lowest found. A lower one may exist.", "stages": [{"saddle_between": "the reactants' complex and the products' complex, by descents in DFT", "imaginary_mode_cm-1": "158i", "enthalpy_over_the_free_reactants_at_298_K_kJ_mol": {"ωB97M-V": 51.6, "PW6B95-D3(BJ)": 53.5, "PBE0-D3(BJ)": 50.2, "r²SCAN-D4": 46.8, "CCSD(T)": 60.2, "range": "13.4 kJ/mol, 26% of their mean size", "signs": "agree"}, "of_which_zero_point_kJ_mol": 8.5, "entropy_at_298_K_J_mol_K": -166.0, "parting": ["Si–Br 2.75 Å, order 0.50", "H–O 1.03 Å, order 0.73"], "forming": ["Si–O 1.80 Å, order 0.83", "H–Br 2.00 Å, order 0.27"], "charge_on_the_first_reactants_atoms_e": -0.26, "structure_Å": "O 0.00 0.00 0.00; H -0.24 -0.71 0.62; Si -0.21 1.47 0.63; Br -2.16 2.40 0.90; Br -0.54 0.10 2.99; Br 0.71 2.69 -1.01; O 0.99 2.09 1.82; H 1.88 2.30 1.48; H 0.89 1.44 2.61"}], "lowest_complexes_found": [{"what": "the reactants' complex", "enthalpy_over_the_free_reactants_at_298_K_kJ_mol": {"ωB97M-V": -31.6, "PW6B95-D3(BJ)": -30.0, "PBE0-D3(BJ)": -32.9, "r²SCAN-D4": -33.5, "range": "3.5 kJ/mol, 11% of their mean size", "signs": "agree"}, "entropy_at_298_K_J_mol_K": -129.2, "parting": ["Si–Br 2.20 Å, order 1.17", "H–O 0.97 Å, order 0.98"], "forming": ["Si–O 3.39 Å, order 0.05", "H–Br 3.21 Å, order 0.00"], "charge_on_the_first_reactants_atoms_e": -0.1}]}], "rates": {"°C": [100, 200, 300, 400], "log10_rate_constant_cm3_per_molecule_and_s": {"ωB97M-V": [-22.3, -20.6, -19.5, -18.7], "PW6B95-D3(BJ)": [-22.6, -20.8, -19.7, -18.8], "PBE0-D3(BJ)": [-22.1, -20.5, -19.3, -18.5], "r²SCAN-D4": [-21.6, -20.1, -19.0, -18.3], "CCSD(T)": [-23.5, -21.6, -20.3, -19.3], "range": [1.9, 1.5, 1.3, 1.0]}, "ωB97M-V_log10_chance_per_collision": [-13.0, -11.4, -10.3, -9.5], "ωB97M-V_limited_at_300_°C_by": "a saddle", "ωB97M-V_tunnelling_factor_at_the_highest_saddle": [1.0, 1.0, 1.0, 1.0]}, "doubts": ["Some of these results are doubtful; see the notes after them."], "notes_on_the_results": {"doubts": ["On the potential the singlet saddle's descent towards the reactants stops in a strained form, about 44 kJ/mol over them. The way between the two wasn't sought, so the barrier may be higher."]}, "run_times": ["search over shapes, conformers and spins, with the learned potential OrbMol-v2, 4 runs (2 to 7 atoms): 13 to 28 s each on 4 vCPUs (AMD EPYC, Intel Xeon).", "ωB97X-D3(BJ) relaxations and vibrations, and single points in four functionals, in PySCF, 2 runs (6 to 7 atoms): 213 to 292 s each on 8 vCPUs (AMD EPYC).", "ωB97X-D3(BJ) relaxations and vibrations, and single points in four functionals, in PySCF, 2 runs (2 to 3 atoms): 10 to 18 s each on 4 vCPUs (AMD EPYC).", "search for a reaction's path, with the learned potential OrbMol-v2, 2 runs (9 atoms): 144 to 267 s each on 16 vCPUs (AMD EPYC, Intel Xeon).", "ωB97X-D3(BJ) saddle search and vibrations, and single points in four functionals, in PySCF (9 atoms): 1,486 s on 8 vCPUs (AMD EPYC).", "ωB97X-D3(BJ) relaxation of a complex, its vibrations, and single points in four functionals, in PySCF (9 atoms): 715 s on 8 vCPUs (AMD EPYC).", "CCSD(T) in a triple-zeta basis, and MP2 in that and a quadruple-zeta one, in PySCF, 3 runs (6 to 9 atoms): 502 to 1,389 s each on 16 vCPUs (AMD EPYC, Intel Xeon).", "CCSD(T) in a triple-zeta basis, and MP2 in that and a quadruple-zeta one, in PySCF, 2 runs (2 to 3 atoms): 5 to 6 s each on 4 vCPUs (AMD EPYC)."]}